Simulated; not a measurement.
{"formula": "RaAcAgTe3", "space_group": "Cmcm", "property": "orbital make-up of the electronic states", "method": {"name": "r²SCAN+rVV10, with Löwdin's projections of the states", "program": "our DFT code", "known_error": "In our tests on 61 crystals, our DFT code and VASP agreed within 0.05 eV on a centre and 1 point on a share nine times in ten, but another choice of orbitals often changes a share by 10 to 60% of itself, and typically moves a centre by 0.1 eV, or by 0.3 for an early metal's d and 0.7 for a metal's p."}, "notes": ["Our DFT code projects the states on free atoms' orbitals, made orthogonal by Löwdin's method, and our own script averages over energy, so counts and shares are approximate.", "A shell's centre is the mean energy of the middle 80% of its filled states, over all its element's atoms, and its marks are the means around their 10% and 90% points. Its count includes its share of the bonds, so a formally empty shell has one too.", "Energies are from the valence-band top, and states are counted down to −12 eV, or −17 for Ac 6d, Te 5s and Te 5p. A shell may have gaps between its marks, so its centre is a mean and needn't be a level. Weight in a distant band can pull a mark far out, and the centre too.", "The shares of the highest filled and the lowest empty state are means over any states that are degenerate with them. Those within 0.3 eV can differ, since a flatter band nearby can outweigh that state.", "The rest of the states lies in shells that aren't named, such as most elements' outer s, or in no orbital, as between the atoms. Most metals' empty p shells aren't projected on, so their neighbours' counts and shares take in part of that weight.", "The empty d shell of Ra is projected on for the shares, and not for the counts.", "The d shells of Ra and Ac are wide enough to take in part of the neighbours' states, so their weight in the filled states can be too high.", "The f shell of Ac is empty in the free atom, so its count is mixed in from other states, and its weight in the filled states depends much on the projection.", "These states are calculated without spin–orbit coupling, which would split Te 5p.", "The remaining notes are on the crystal's structure and ground state.", "Nearly all the compounds of Ra from which the hull is built are copies of like elements' compounds, so a missing competing phase is likelier than usual.", "r²SCAN+rVV10 puts Cu's and Ag's filled d levels too high, so such a compound's gap is typically 0.6 to 1.1 eV too narrow, and can close.", "With spin–orbit coupling a gap in r²SCAN+rVV10 is usually too narrow, so it needn't be nearer the real one than the gap without."], "values": {"filled_shells": {"Ag 4d": {"electrons_per_atom": 9.9, "centre_eV": -3.81, "lower_mark_eV": -4.1, "upper_mark_eV": -2.3}, "Ac 6d": {"electrons_per_atom": 2.0, "centre_eV": null, "lower_mark_eV": null, "upper_mark_eV": -0.9}, "Ac 5f": {"electrons_per_atom": 0.5, "centre_eV": -2.34, "lower_mark_eV": -9.7, "upper_mark_eV": -0.4}, "Te 5s": {"electrons_per_atom": 1.7, "centre_eV": -10.1, "lower_mark_eV": -11.2, "upper_mark_eV": -8.9}, "Te 5p": {"electrons_per_atom": 4.8, "centre_eV": -1.68, "lower_mark_eV": -3.6, "upper_mark_eV": -0.6}}, "shares_within_0.3_eV_of_the_valence_band_top_percent": {"Te 5p": 77, "Ag 4d": 9, "Ac 5f": 6, "Ac 6d": 3, "Ra 6d": 2, "the rest": 2}, "shares_within_0.3_eV_of_the_conduction_band_bottom_percent": {"Ac 6d": 55, "Ra 6d": 31, "Te 5p": 6, "Ag 4d": 2, "Ac 5f": 1, "the rest": 6}, "shares_of_the_highest_filled_state_percent": {"Te 5p": 82, "Ag 4d": 9, "Ac 5f": 7, "the rest": 2}, "shares_of_the_lowest_empty_state_percent": {"Ac 6d": 55, "Ra 6d": 33, "Te 5p": 4, "Ag 4d": 2, "the rest": 6}}, "structure": {"cell": {"a": 4.727, "b": 15.344, "c": 12.18}, "sites": [["Ag", "4c", 0, 0.4685, 0.25], ["Ra", "4c", 0, 0.7508, 0.25], ["Ac", "4a", 0, 0, 0], ["Te", "4c", 0, 0.0775, 0.25], ["Te", "8f", 0, 0.3564, 0.0646]], "relaxed_in": "r²SCAN+rVV10", "starting_structure": "a guess, made by putting other elements into another crystal's structure, with its cell estimated from like compounds, by learned potentials and a fit to DFT's volumes"}, "ground_state": {"method": "r²SCAN+rVV10", "program": "our DFT code", "energy_above_hull_meV_per_atom": 0, "magnetic_order": "none"}, "notes_on_the_results": {"notes": ["Part of Ac 6d lies far down, among the s bands, which pull its lower mark down to −10.2 eV, and can pull its centre too, which comes out at −2.91 eV, so neither is given as a value."]}, "run_times": {"this_property": ["Our DFT code, r²SCAN+rVV10 single point with density of states, 2 runs (12 atoms, 108 k-points, 720-point k-mesh for the density of states): 97 s to 2.7 min each on 16 vCPUs (Intel Xeon).", "Of these, the runs added for the analysis of the shells (methods run: r²SCAN+rVV10) used 44 vCPU-minutes.", "Of these, the runs added for the analysis of the band edges (methods run: r²SCAN+rVV10) used 26 vCPU-minutes.", "A calculation may also rest on runs that weren't added for it."]}}